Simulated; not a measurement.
{"film": "amorphous InGaZnO₄ (cooled at 3 K/ps)", "defect": "one added O", "series": "Added O atoms in amorphous InGaZnO₄ (cooled at 3 K/ps), from site to site", "method": "Plane-wave PAW DFT in our DFT code, at the one k-point (¼, ¼, ¼) and at the film's own fixed lattice. r²SCAN found the structures, with the middle of a smooth cutoff at 330 eV in the searches and then at 540 eV. HSE06, DD-PBE0 and HISS are single points at those structures, at 510 eV. DD-PBE0 has 1/ε∞ = 0.275 of exact exchange, by the film's calculated ε∞, and HISS is a double range-separated hybrid. An even number of electrons was relaxed without spin, and then tested for a lower magnetic state in r²SCAN, but in the hybrids only at a peroxide's saddles with a narrow gap. \"HSE06, relaxed\" is no single point, but has each structure converged again in HSE06. At each charge DFT relaxed starting structures about the site. Where a first round of those gave a form of the wanted sort, with an even number of electrons, a learned potential proposed more. The lowest form of that sort was taken, which needn't be the lowest in the cell. Where hops were searched, it then settled, step by step, into any lower minimum that it reaches with its charge kept, either over less than 0.2 eV or, if that minimum is no hop away, by a way no higher than its lowest hop. The film wasn't annealed about it. At −2 the added O is an oxide ion like the rest, and is taken to be the one that is left over when all O are matched to the perfect film's sites by the least movement. At 0 two O are bonded, as a peroxide. The first starts lay within about 3.5 Å of the chosen O, and were followed wherever they relaxed to. The charge −1, which has one hole within 4.2 Å of the added O, was searched from their forms. A single hole counts as trapped if two atoms have at least 0.45 of its spin in r²SCAN, by Hirshfeld's moments. r²SCAN tends to spread a hole, and to distort the film too little about it. It may find none where a hybrid would, and the hybrids' single points may bind one too weakly. That, or a missed form, would make the correlation energy U too low. So a hole was also relaxed in HSE06 directly, with the metals pushed back from one O near the defect, and the spin set there. It began from r²SCAN's lowest minimum, or from the form with no hole, and r²SCAN's starts may include its result. In \"HSE06, relaxed\", levels and comparisons between sites take the lower of the two forms, unless that hole went over 4.2 Å away. Where it's over 0.1 eV the lower, those comparisons leave out the other methods' values that involve this charge, as a film's means always do. They leave out those values in every method where HSE06's hole didn't stay at the defect, and r²SCAN's lies over 0.2 eV above one that spread or went elsewhere. A hop moves the defect by over 1.5 Å, or changes which anions are bonded to each other. It keeps its charge all the way, and in r²SCAN has a barrier back of at least 0.15 eV. Ways on which the charge leaves for a band weren't aimed at, and don't count. An oxide ion often moves by pushing on the next, so any O within 3 Å of it may make that move. But where the spare's own place moves no more than 1.5 Å, it's called a rearrangement, and isn't ranked among the ion's hops. A peroxide's paths were searched without spin, so a lower one on which its two holes part would be missed. A hop's barrier is r²SCAN's highest saddle over the start, with no zero-point energy or correction for images. Where it has several, those within 0.1 eV of that one were tested too, and some lower ones, as where its prefactor is large. So was every saddle at which a peroxide's bond is over 1.6 Å long, or shared with a third O, as the hybrids raise those. Its rate adds the waiting time over any of them that lengthens the wait by a quarter or more in some method. An untested one may still be the slowest. A rate is along that one way, and counts no time in any minimum but the start. A hop's end may fall further. A single hop may be undone, so these aren't the activation energies of diffusion. Climbing-image nudged elastic bands (NEBs) ran towards the likeliest neighbouring minima. A saddle was sought at each hump, and any that converged was relaxed down both sides, until saddles, or NEBs with no hump, joined the two ends, or a few rounds had run. The lowest hops found are given, with each sort of end in turn. Rates are from harmonic transition-state theory with quantum modes and no thermal expansion, times Skodje and Truhlar's tunnelling factor for a parabolic barrier. A prefactor is one saddle's rate divided by exp(−barrier/kT), so it includes the zero-point energy, which the barrier leaves out. Every method's rate has r²SCAN's prefactor, in which any other mode within 15 cm⁻¹ of zero counts as 15. The modes are the whole cell's, at the lower cutoff. Structures and charges are r²SCAN's. A way that was still unjoined after a few rounds of NEBs was dropped, unless those put it under every joined hop, in which case more were run. In, Ga and Zn count as bonded to O, F or N within 2.65, 2.35 and 2.5 Å, and to Cl within 0.35 more. Two anions are bonded within 2.1 Å, or 2.3 with Cl. A metal's count of O leaves out an added O₂. Its bond to O is broken or made if it passes that length by 0.15 Å on both sides.", "film's_making": "The film is modelled by 8 cubic, periodic and stoichiometric cells of 168 atoms, with no surface and no hydrogen of their own. A learned potential cooled each from a melt, at 3 K/ps from 1,900 to 700 K, at no pressure. r²SCAN relaxed the cells to zero pressure, though a cube keeps a shear stress of about 1 GPa, and aged them: it put a vacancy (neutral, and +2) or a proton at each O, or a hydride beside each metal atom, relaxed, undid that and relaxed again, and kept any form that was over 0.04 eV lower with no O–O or metal–metal bond. A wider search can still find lower ones. A sputtered or ALD film isn't made so, and its structure may differ.", "known_errors": "At 14 sites of seven such defects in two compositions, r²SCAN's search was repeated with about twice the starts and paths. Two, of F and Cl in an O's place, found lower starts and hadn't ended. Of the others' 14 lowest barriers, eight stayed within 0.05 eV, and six fell, by 3 to 23%, so a lower hop is often missed. Converged again in cells four times as large, in r²SCAN at the lower cutoff, 13 barriers moved by 0.06 eV (root mean square; 4% of their mean), and one of them by about 20%. Another, which moves 26 atoms, didn't converge there. At the same structures, 94 r²SCAN barriers, none of them O₂'s, differed in VASP by 0.05 eV (root mean square; 4% of their mean), and the oxide ion's by 9%. Against the RPA at the same structures, 131 barriers of F, Cl, N₂ and the oxide ion differed by 8% in r²SCAN, 4% in HSE06, 5% in DD-PBE0 and 14% in HISS (root mean squares, over their mean of 1.3 eV). But 31 of a peroxide were on average 5% under the RPA's in r²SCAN, and 28% over it in HSE06, 33% in DD-PBE0 and 55% in HISS. These defects' prefactors weren't tested, and nor was the harmonic approximation.", "lab_check": "We know of no measured barrier or rate that is surely this defect's, so these values are unchecked.", "cell": {"atoms": "In24 Ga24 Zn24 O96", "side_Å": 12.8, "film's_density_g/cm³": 5.88}, "site": "cell 8, site 93, an O that was chosen at random, apart from its cell's others", "charges": [{"charge": "−2", "start": {"it_is": "an oxide ion", "its_anions": [{"atom": "O", "its_metals_(and_how_many_O_each_has)": "Zn at 1.94 Å (5 O), Zn at 2.08 Å (5 O), In at 2.12 Å (5 O), In at 2.28 Å (7 O)", "Bader_charge_e": -1.32}]}, "other_charges'_lowest_forms,_with_electrons_at_the_conduction_edge": {"0": {"away_Å": 5.8, "over_this_start,_with_that_move_but_no_barrier_eV": {"r²SCAN": 1.82, "HSE06": 2.25, "DD-PBE0": 3.1, "HISS": 3.34, "HSE06, relaxed": 2.31}}, "−1": {"away_Å": 0.3, "over_this_start,_with_that_move_but_no_barrier_eV": {"HSE06, relaxed": 1.64}}}, "search": "22 relaxations at neighbouring places, 23 NEBs and 21 saddles, some of which may be the same", "hops": [{"hop": "the spare oxide ion moves on", "the_spare's_place_moves,_whichever_O_takes_it,_by_Å": 4.09, "saddles_on_the_way": 3, "film's_change": {"furthest_move": "O by 1.88 Å", "move_over_0.5_Å": "6 O and 2 In", "bonds_broken": "6 In–O, 1 Ga–O and 1 Zn–O", "bonds_made": "4 In–O, 2 Ga–O and 1 Zn–O"}, "saddle": {"its_unstable_mode_moves_most": "O", "moving_O's_metals": "Ga at 1.91 Å (5 O), In at 2.07 Å (5 O), Zn at 2.13 Å (5 O), In at 2.63 Å (6 O)", "atoms_within_3.5_Å_of_the_moving_O_xyz": "O 0.00 0.00 0.00; Ga 1.05 0.27 1.57; In -1.70 1.13 0.33; Zn -0.53 -0.67 -1.95; O 2.54 -0.19 0.21; O -0.87 0.59 2.38; In -1.36 -1.81 1.34; Zn 2.06 0.62 -1.52; O 1.35 -1.13 -2.24; O -2.07 0.58 -1.90; O -1.63 -2.10 -1.12; O 0.35 -2.85 0.48; O -3.02 -0.45 0.63; In 2.15 -2.25 -0.54; O 1.42 -1.20 2.68; O -1.23 3.03 0.10; O 1.45 1.81 2.48"}, "end": {"it_is": "an oxide ion", "its_anions": [{"atom": "O", "its_metals_(and_how_many_O_each_has)": "Ga at 1.88 Å (5 O), In at 2.10 Å (5 O), In at 2.30 Å (6 O)", "Bader_charge_e": -1.33}]}, "end_over_the_start_eV": {"r²SCAN": 0.54, "HSE06": 0.66, "DD-PBE0": 0.7, "HISS": 0.88, "HSE06, relaxed": 0.66}, "barrier_eV": {"r²SCAN": 0.88, "HSE06": 0.95, "DD-PBE0": 0.98, "HISS": 1.13, "HSE06, relaxed": 0.95}, "barrier's_range_across_methods": {"eV": 0.26, "percent_of_their_mean": 26}, "notes": ["It has no rates, as the start or the saddle has another imaginary mode, or the saddle none."]}, {"hop": "the spare oxide ion moves on", "the_spare's_place_moves,_whichever_O_takes_it,_by_Å": 6.74, "saddles_on_the_way": 3, "film's_change": {"furthest_move": "O by 1.93 Å", "move_over_0.5_Å": "5 O, 1 Zn and 1 In", "bonds_broken": "2 In–O, 1 Ga–O and 3 Zn–O", "bonds_made": "1 Ga–O and 2 Zn–O"}, "saddle": {"its_unstable_mode_moves_most": "Ga", "moving_O's_metals": "Zn at 2.06 Å (5 O), In at 2.07 Å (5 O), In at 2.07 Å (5 O)", "atoms_within_3.5_Å_of_the_moving_O_xyz": "O 0.00 0.00 0.00; Zn -1.39 1.51 -0.24; In 1.36 0.06 1.55; In 0.06 -0.55 -2.00; Ga -1.77 -1.15 1.37; O -0.44 -0.50 2.65; O -2.59 0.40 0.87; O -1.51 0.88 -2.14; O 2.86 -0.87 0.34; O -0.65 3.05 0.63; O -0.04 -2.57 -1.91; O 2.03 0.24 -2.47; O -2.61 -2.24 -0.03; Zn 1.17 3.22 0.47; O 1.64 2.17 2.19", "imaginary_wavenumber_cm⁻¹": 127}, "end": {"it_is": "an oxide ion", "its_anions": [{"atom": "O", "its_metals_(and_how_many_O_each_has)": "Zn at 1.94 Å (5 O), Zn at 1.95 Å (4 O), In at 2.02 Å (5 O)", "Bader_charge_e": -1.27}]}, "end_over_the_start_eV": {"r²SCAN": 0.9, "HSE06": 0.93, "DD-PBE0": 0.95, "HISS": 0.98, "HSE06, relaxed": 0.92}, "barrier_eV": {"r²SCAN": 1.1, "HSE06": 1.13, "DD-PBE0": 1.15, "HISS": 1.2, "HSE06, relaxed": 1.12}, "barrier's_range_across_methods": {"eV": 0.1, "percent_of_their_mean": 9}, "zero-point_change_eV": -0.02, "rates": {"100 °C": {"prefactor_THz": 20.0, "log10_of_the_rate_per_second": {"r²SCAN": -1.5, "HSE06": -2.0, "DD-PBE0": -2.3, "HISS": -2.9, "HSE06, relaxed": -1.9}, "range_in_decades": 1.4}, "250 °C": {"prefactor_THz": 20.0, "log10_of_the_rate_per_second": {"r²SCAN": 2.7, "HSE06": 2.4, "DD-PBE0": 2.2, "HISS": 1.7, "HSE06, relaxed": 2.5}, "range_in_decades": 1.0}, "400 °C": {"prefactor_THz": 20.0, "log10_of_the_rate_per_second": {"r²SCAN": 5.1, "HSE06": 4.8, "DD-PBE0": 4.7, "HISS": 4.3, "HSE06, relaxed": 4.9}, "range_in_decades": 0.8}}}], "barriers_of_the_other_hops_that_were_found,_in_r²SCAN_at_the_lower_cutoff_eV": [1.1, 1.71, 1.73, 2.22], "notes": ["r²SCAN's search also met a minimum 0.43 eV under the start, with the defect 4.8 Å away and 7 of the atoms moved by over 0.5 Å."]}, {"charge": "0", "start": {"it_is": "a peroxide ion", "bonds": ["O–O at 1.525 Å"], "its_anions": [{"atom": "O", "its_metals_(and_how_many_O_each_has)": "Ga at 1.94 Å (5 O), In at 2.21 Å (6 O)", "Bader_charge_e": -0.75}, {"atom": "O", "its_metals_(and_how_many_O_each_has)": "Ga at 2.10 Å (5 O), Zn at 2.18 Å (5 O), Ga at 2.25 Å (5 O), In at 2.56 Å (6 O)", "Bader_charge_e": -0.73}]}, "other_charges'_lowest_forms,_with_electrons_at_the_conduction_edge": {"−1": {"away_Å": 5.9, "over_this_start,_with_that_move_but_no_barrier_eV": {"HSE06, relaxed": -0.67}}, "−2": {"away_Å": 5.8, "over_this_start,_with_that_move_but_no_barrier_eV": {"r²SCAN": -1.82, "HSE06": -2.25, "DD-PBE0": -3.1, "HISS": -3.34, "HSE06, relaxed": -2.31}}}, "search": "36 relaxations at neighbouring places, 21 NEBs and 23 saddles, some of which may be the same", "hops": [{"hop": "the O–O bond passes to another pair of O", "saddles_on_the_way": 1, "film's_change": {"furthest_move": "O by 1.54 Å", "move_over_0.5_Å": "3 O", "bonds_broken": "1 In–O, 1 Ga–O and 1 Zn–O", "bonds_made": "1 In–O and 1 Zn–O"}, "saddle": {"its_unstable_mode_moves_most": "O", "bonds": ["O–O at 1.969 Å", "O–O at 1.970 Å"], "its_anions": [{"atom": "O", "its_metals_(and_how_many_O_each_has)": "Ga at 1.93 Å (5 O), Zn at 2.12 Å (5 O), In at 2.14 Å (6 O)", "Bader_charge_e": -1.04}, {"atom": "O", "its_metals_(and_how_many_O_each_has)": "Ga at 1.82 Å (4 O), In at 2.16 Å (6 O), Zn at 2.40 Å (5 O)", "Bader_charge_e": -1.03}, {"atom": "O", "its_metals_(and_how_many_O_each_has)": "In at 2.19 Å (6 O), Zn at 2.20 Å (5 O), In at 2.27 Å (6 O)", "Bader_charge_e": -0.75}], "moving_O's_metals": "In at 2.19 Å (6 O), Zn at 2.20 Å (5 O), In at 2.27 Å (6 O)", "atoms_within_3.5_Å_of_the_moving_O_xyz": "O 0.00 0.00 0.00; O -1.89 -0.50 -0.24; O 1.66 0.92 0.52; In -0.10 1.42 1.67; Zn -0.54 -2.13 -0.04; In -1.25 1.01 -1.60; Ga 1.93 1.07 -1.27; O -1.06 2.57 0.05; O -0.05 -2.17 1.88; O 0.64 1.70 -2.41; O 0.62 -2.67 -1.51; Ga -3.07 -0.08 1.23; O -1.95 0.83 2.59; O 0.75 0.44 3.30; O 2.88 -0.33 -1.91; Ga 2.34 -2.06 -1.57", "imaginary_wavenumber_cm⁻¹": 238}, "end": {"it_is": "a peroxide ion", "bonds": ["O–O at 1.519 Å"], "its_anions": [{"atom": "O", "its_metals_(and_how_many_O_each_has)": "Ga at 1.95 Å (5 O), In at 2.18 Å (6 O)", "Bader_charge_e": -0.74}, {"atom": "O", "its_metals_(and_how_many_O_each_has)": "Zn at 2.08 Å (4 O), In at 2.30 Å (6 O), In at 2.31 Å (6 O)", "Bader_charge_e": -0.73}]}, "end_over_the_start_eV": {"r²SCAN": 0.07, "HSE06": 0.08, "DD-PBE0": 0.07, "HISS": 0.02, "HSE06, relaxed": 0.07}, "barrier_eV": {"r²SCAN": 0.65, "HSE06": 1.09, "DD-PBE0": 1.16, "HISS": 1.4, "HSE06, relaxed": 1.07}, "barrier's_range_across_methods": {"eV": 0.75, "percent_of_their_mean": 70}, "zero-point_change_eV": -0.03, "rates": {"100 °C": {"prefactor_THz": 15.0, "log10_of_the_rate_per_second": {"r²SCAN": 4.4, "HSE06": -1.5, "DD-PBE0": -2.4, "HISS": -5.8, "HSE06, relaxed": -1.3}, "range_in_decades": 10.2}, "250 °C": {"prefactor_THz": 13.0, "log10_of_the_rate_per_second": {"r²SCAN": 6.8, "HSE06": 2.6, "DD-PBE0": 2.0, "HISS": -0.4, "HSE06, relaxed": 2.8}, "range_in_decades": 7.3}, "400 °C": {"prefactor_THz": 12.0, "log10_of_the_rate_per_second": {"r²SCAN": 8.2, "HSE06": 5.0, "DD-PBE0": 4.4, "HISS": 2.6, "HSE06, relaxed": 5.1}, "range_in_decades": 5.6}}}], "barriers_of_the_other_hops_that_were_found,_in_r²SCAN_at_the_lower_cutoff_eV": [0.81, 0.91, 1.09, 1.13], "notes": ["r²SCAN's search also met a minimum 0.30 eV under the start, with the defect 6.8 Å away and 4 of the atoms moved by over 0.5 Å.", "In r²SCAN, HSE06, DD-PBE0, HISS and relaxed HSE06, another charge's lowest form lies under the top of every hop that was found, so it may sooner change its charge in a film that has free electrons. Doing so in place may take more."]}], "note_on_the_runs": "A run of rough relaxations has up to four, with the time of all and the steps of the longest.", "run_times": ["rough r²SCAN relaxations of a search, in our DFT code, 15 runs (169 atoms): 214 to 2,385 s each on 4 vCPUs (AMD EPYC, Intel Xeon).", "rough r²SCAN bands, with their saddles and descents, in our DFT code, 44 runs (169 atoms): 172 to 4,627 s each on 4 vCPUs (AMD EPYC, Intel Xeon).", "r²SCAN saddle search and single point, in our DFT code, 3 runs (169 atoms): 226 to 431 s each on 8 vCPUs (AMD EPYC).", "single points in HSE06, DD-PBE0, HISS, with the search for lower states, in our DFT code, 6 runs (169 atoms): 39 to 70 s each on one H100.", "HSE06 saddle search and single point, in our DFT code, 3 runs (169 atoms): 31 to 43 s each on one H100.", "r²SCAN relaxation and single point, in our DFT code, 3 runs (169 atoms): 151 to 244 s each on 8 vCPUs (AMD EPYC).", "HSE06 relaxation and single point, in our DFT code, 3 runs (169 atoms): 23 to 33 s each on one H100.", "the whole cell's rough r²SCAN force constants, by finite differences, in our DFT code, 5 runs (169 atoms): 171 to 216 s each on one H100."]}